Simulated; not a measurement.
{"material": "amorphous Al₄₈Si₄₂Mg₁₀ oxide", "family": "silicate, aluminate and oxynitride glasses", "design": {"Al": 48, "Mg": 10, "Sr": 0, "La": 0, "Y": 0, "Sc": 0, "Ta": 0, "Ti": 0, "nitrogen": 0}, "nominal_atomic_percent": {"Al": 18.05, "Si": 15.79, "Mg": 3.76, "O": 62.41}, "method": "One small cell of this glass, which a learned potential quenched from the melt. r²SCAN in the DFT code relaxed the atoms without spin, in a cell whose volume the potential had set, and HSE06 was run on the result. A gap lies between a cell's highest filled and lowest empty levels at Γ, so tail and defect states count. The formation energy is from the elements' crystals and O₂ and N₂ molecules, with no correction. The quench is many orders of magnitude faster than any real melt's, and the glass has no hydrogen or pores, so a deposited film may be denser or lighter. This composition may crystallise or unmix when it is really melted.", "check_against_measurements": "None of these values has been checked against measurements.", "atoms_in_the_cell": {"Al": 14, "Mg": 3, "O": 48, "Si": 12}, "shows_crystalline_order": false, "formation_energy_ev_per_atom": -3.027, "r2scan_gap_ev": 5.018, "hse06_gap_ev": 6.138, "relaxation": {"converged": true, "steps": 6, "energy_change_ev": -0.06, "largest_force_left_ev_per_angstrom": 0.027}, "structure_from_the_learned_potential": {"cubic_cell_side_angstrom": 10.007, "positions_angstrom": {"Al": [[9.917, 0.494, 6.321], [1.867, 2.382, 6.227], [8.924, 4.442, 4.379], [9.113, 3.452, 7.427], [2.673, 9.8, 4.514], [7.024, 1.151, 7.672], [7.739, 5.907, 6.684], [4.993, 3.517, 0.889], [5.245, 5.45, 6.9], [2.102, 4.03, 1.379], [7.698, 8.745, 5.903], [3.548, 8.643, 0.297], [7.018, 1.104, 1.062], [7.636, 5.402, 1.778]], "Mg": [[0.243, 7.363, 5.247], [4.449, 9.265, 7.535], [7.016, 4.123, 9.128]], "O": [[0.27, 9.477, 7.711], [6.81, 8.104, 4.504], [4.165, 5.06, 1.032], [7.631, 5.347, 3.581], [8.927, 2.858, 3.757], [5.49, 1.821, 1.617], [0.741, 3.194, 1.98], [1.603, 0.785, 5.503], [5.068, 3.125, 9.169], [6.938, 7.022, 2.173], [0.345, 5.536, 4.318], [8.661, 7.305, 6.362], [8.075, 0.453, 6.454], [0.391, 7.153, 9.158], [7.037, 9.663, 1.977], [1.526, 4.966, 0.055], [2.072, 3.673, 5.078], [5.095, 8.602, 9.453], [0.198, 2.262, 6.837], [9.277, 8.315, 2.325], [7.696, 2.689, 8.047], [4.95, 6.191, 3.395], [1.509, 7.423, 6.791], [2.599, 8.644, 8.799], [4.824, 3.804, 6.68], [6.291, 5.919, 5.536], [0.204, 0.767, 2.756], [4.08, 6.7, 7.209], [3.655, 0.787, 3.474], [2.727, 6.293, 4.963], [1.502, 8.652, 3.78], [8.448, 2.02, 1.256], [3.415, 0.219, 0.92], [9.11, 5.697, 0.975], [6.986, 0.433, 9.353], [2.921, 2.301, 7.59], [7.734, 8.047, 0.004], [5.263, 1.188, 7.364], [8.595, 4.476, 6.089], [6.628, 5.608, 7.995], [3.359, 2.781, 1.547], [6.639, 4.24, 1.007], [2.523, 5.179, 2.799], [3.537, 8.784, 5.746], [6.574, 8.708, 7.464], [3.391, 7.496, 1.576], [9.389, 9.262, 4.864], [9.336, 4.737, 8.583]], "Si": [[0.112, 5.631, 9.722], [6.643, 8.816, 9.103], [0.067, 9.306, 3.349], [4.482, 2.627, 7.719], [3.918, 1.279, 1.975], [3.866, 6.115, 2.19], [1.912, 5.06, 4.334], [7.786, 8.308, 1.646], [9.561, 2.234, 2.402], [6.446, 6.605, 3.976], [3.027, 7.281, 6.175], [1.123, 8.233, 8.224]]}}, "structure_relaxed_by_dft": {"cubic_cell_side_angstrom": 10.007, "positions_angstrom": {"Al": [[9.918, 0.501, 6.332], [1.864, 2.373, 6.219], [8.911, 4.431, 4.399], [9.11, 3.456, 7.436], [2.664, 9.8, 4.489], [7.024, 1.153, 7.674], [7.737, 5.91, 6.72], [4.984, 3.502, 0.891], [5.241, 5.468, 6.907], [2.119, 4.033, 1.361], [7.717, 8.758, 5.879], [3.567, 8.634, 0.297], [7.039, 1.105, 1.075], [7.626, 5.406, 1.777]], "Mg": [[0.234, 7.352, 5.249], [4.486, 9.218, 7.52], [6.995, 4.118, 9.136]], "O": [[0.271, 9.475, 7.716], [6.823, 8.112, 4.483], [4.121, 5.043, 1.022], [7.642, 5.362, 3.586], [8.953, 2.852, 3.774], [5.505, 1.827, 1.619], [0.754, 3.209, 1.986], [1.59, 0.772, 5.498], [5.066, 3.118, 9.165], [6.906, 7.019, 2.147], [0.342, 5.529, 4.337], [8.654, 7.305, 6.368], [8.08, 0.466, 6.444], [0.377, 7.159, 9.167], [7.038, 9.656, 1.969], [1.517, 4.948, 0.028], [2.066, 3.651, 5.056], [5.109, 8.584, 9.439], [0.198, 2.27, 6.836], [9.258, 8.306, 2.339], [7.687, 2.697, 8.045], [4.957, 6.176, 3.389], [1.51, 7.415, 6.8], [2.594, 8.642, 8.809], [4.8, 3.83, 6.694], [6.294, 5.947, 5.557], [0.201, 0.763, 2.76], [4.11, 6.761, 7.21], [3.656, 0.8, 3.48], [2.75, 6.249, 4.999], [1.499, 8.654, 3.753], [8.455, 2.045, 1.271], [3.451, 0.214, 0.913], [9.109, 5.671, 0.979], [6.994, 0.438, 9.355], [2.916, 2.285, 7.582], [7.752, 8.06, 10.005], [5.265, 1.198, 7.35], [8.576, 4.481, 6.1], [6.612, 5.617, 8.016], [3.361, 2.765, 1.537], [6.617, 4.252, 1.014], [2.513, 5.188, 2.8], [3.522, 8.776, 5.727], [6.587, 8.731, 7.455], [3.415, 7.5, 1.593], [9.388, 9.242, 4.863], [9.308, 4.774, 8.565]], "Si": [[0.104, 5.629, 9.717], [6.66, 8.82, 9.093], [0.055, 9.303, 3.343], [4.474, 2.629, 7.714], [3.935, 1.275, 1.971], [3.865, 6.108, 2.19], [1.903, 5.044, 4.331], [7.777, 8.3, 1.642], [9.58, 2.243, 2.409], [6.448, 6.606, 3.987], [3.023, 7.283, 6.181], [1.125, 8.236, 8.234]]}}, "run_times": ["a learned potential's quench at 7 K/ps in LAMMPS, 4 melts to a run, 4 runs (399 atoms): 2,573 to 4,144 s each on 4 vCPUs (AMD EPYC).", "a learned potential's quench of 6 small cells in LAMMPS (80 atoms): 173 s on 4 vCPUs (AMD EPYC).", "r²SCAN relaxation, 6 runs (77 to 80 atoms): 23 to 47 s each on 16 vCPUs (Intel Xeon).", "r²SCAN single point, 6 runs (77 to 80 atoms): 8 to 18 s each on 16 vCPUs (Intel Xeon).", "HSE06 single point, 6 runs (77 to 80 atoms): 19 to 35 s each on 16 vCPUs (Intel Xeon)."]}